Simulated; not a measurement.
{"formula": "Y3Rh", "space_group": "Pnma", "property": "plasma frequency and Fermi velocity", "method": {"name": "r²SCAN", "program": "The DFT code and BoltzTraP2 26.3.1", "known_error": "In our tests on 28 metals, its plasma frequencies missed the measured ones by 13% in the median and were mostly too high, most of all in the magnets Fe and FeSn, at 1.7 and 2.6 times the measured."}, "notes": ["BoltzTraP2 interpolated the bands from 576 irreducible k-points. The sums over the Fermi surface are at 300 K, without spin–orbit coupling. The plasma frequency is Drude's, unscreened. All electrons are taken to have one mean free path λ, which isn't calculated. Correlations that make electrons heavier are left out.", "These are the figures of the magnetic order that is given, and can change much with that order."], "caution": "The crystal's structure or ground state is in some doubt; see the notes after the results.", "values": {"plasma_frequency_eV": 1.9, "rms_fermi_velocity_1e5_m_per_s": 2.02, "resistivity_times_mean_free_path_1e-16_ohm_m2": 30.4, "lowest_plasma_frequency_eV": 1.85, "highest_plasma_frequency_eV": 2.0, "resistivity_times_mean_free_path_along_best_axis_1e-16_ohm_m2": 28.2, "resistivity_times_mean_free_path_along_worst_axis_1e-16_ohm_m2": 33.4, "spin_polarisation_of_current_percent": 0}, "structure": {"cell": {"a": 7.149, "b": 9.6, "c": 6.356}, "sites": [["Y", "4c", 0.0391, 0.25, 0.1406], ["Y", "8d", 0.1725, 0.0652, 0.675], ["Rh", "4c", 0.3808, 0.25, 0.944]], "relaxed_in": "r²SCAN", "starting_structure": "a guess, made by putting other elements into another crystal's structure, and relaxing or resizing it with learned potentials"}, "ground_state": {"method": "r²SCAN", "program": "dft", "energy_above_hull_meV_per_atom": 0, "magnetic_order": "ferromagnetic"}, "notes_on_the_results": {"notes": ["The plasma frequency is 2.00 eV along c, 1.85 along b and 1.85 along a, with a root mean square of 1.90.", "The resistivity times λ is 28.2 × 10⁻¹⁶ Ω m² along c, 30.1 along b and 33.4 along a, with a harmonic mean of 30.4.", "The mean plasma frequency is 1.35 eV for the majority spin and 1.34 eV for the minority spin, which add in squares. In these sums the two spins have 0.42 and 0.50 states per eV and atom, with root-mean-square velocities of 2.12 and 1.93 × 10⁵ m/s. With one relaxation time, the current's spin polarisation is 0%.", "The remaining notes are on the crystal's structure and ground state.", "The crystal's relaxation began in space group P2_12_12_1 with 16 atoms in the primitive cell, and ended within 0.03 Å of the higher symmetry of space group Pnma.", "DFT often gives a metal weak moments that the real one lacks, so this one's may not be real."]}, "run_times": {"this_property": ["r²SCAN single point with band energies, 8 runs (16 atoms, 240 k-points, spin-polarised): from 40 s (bands at 42 k-points) to 3.1 min (bands at 288 k-points) on 16 vCPUs, summing to 15 min.", "BoltzTraP2, band interpolation and Boltzmann transport, 4 runs (16 atoms): from 5 s (23 bands, 42 irreducible k-points) to 11 s (25 bands, 576 irreducible k-points) on 4 vCPUs (AMD EPYC), summing to 29 s.", "Together these used 4.0 vCPU-hours."]}}